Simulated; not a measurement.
{"film": "amorphous In–Ga–Zn oxide (In:Ga:Zn = 1:4:1)", "defect": "an added N₂ molecule", "series": "N₂ molecules in amorphous In–Ga–Zn oxide (In:Ga:Zn = 1:4:1), from site to site", "method": "Plane-wave PAW DFT in our DFT code, at the one k-point (¼, ¼, ¼) and at the film's own fixed lattice. r²SCAN found the structures, with the middle of a smooth cutoff at 330 eV in the searches and then at 540 eV. HSE06, DD-PBE0 and HISS are single points at those structures, at 510 eV. DD-PBE0 has 1/ε∞ = 0.294 of exact exchange, by the film's calculated ε∞, and HISS is a double range-separated hybrid. An even number of electrons was relaxed without spin, and then tested for a lower magnetic state in r²SCAN, but not in the hybrids. \"HSE06, relaxed\" is no single point, but has each structure converged again in HSE06. At each charge DFT relaxed starting structures about the site. Where a first round of those gave a form of the wanted sort, with an even number of electrons, a learned potential proposed more. The lowest form of that sort was taken, which needn't be the lowest in the cell. Where hops were searched, it then settled, step by step, into any lower minimum that it reaches with its charge kept, either over less than 0.2 eV or, if that minimum is no hop away, by a way no higher than its lowest hop. The film wasn't annealed about it. Only whole, neutral N₂ was searched. The first starts lay within about 3.5 Å of the chosen O, and were followed wherever they relaxed to. No dispersion correction was added, which would lower a molecule's energy in the film. Its turning and rattling are treated as harmonic vibrations, which is crude in a wide void. A formation energy counts from the free molecule at rest. The edges are from a 2×2×2 mesh through Γ. Electrons that spread over more than a quarter of the atoms are the band's, and give no value. Atoms' charges and spins, lengths and harmonic wavenumbers are r²SCAN's, the last with all but the defect's own atoms held. A free energy adds the ideal gases, those atoms' modes and an O₂'s spin states, less the chosen O's three modes for each O of the film that those atoms include or replace, and no other change in the film's vibrations or edges. To see whether the glass itself had relaxed, each of r²SCAN's forms was undone and relaxed, which can miss a gain. A form one hop away wasn't, and may include one. It's the end of a hop that was recorded, and others may end lower. In, Ga and Zn count as bonded to O, F or N within 2.65, 2.35 and 2.5 Å, and to Cl within 0.35 more. Two anions are bonded within 2.1 Å, or 2.3 with Cl. A metal's count of O leaves out an added O₂. Its bond to O is broken or made if it passes that length by 0.15 Å on both sides. Coordinates are in Å from the middle of the defect's anions, or from the O that has most of a lone hole, as are a form's distances to the chosen site and to other forms. The film's change leaves out any atom that is added or taken out, with its bonds.", "film's_making": "The film is modelled by 8 cubic, periodic and stoichiometric cells of 174 atoms, with no surface and no hydrogen of their own. A learned potential cooled each from a melt, at 10 K/ps from 1,900 to 700 K, at no pressure. r²SCAN relaxed the cells to zero pressure, though a cube keeps a shear stress of about 1 GPa, and aged them: it put a vacancy (neutral, and +2) or a proton at each O, or a hydride beside each metal atom, relaxed, undid that and relaxed again, and kept any form that was over 0.04 eV lower with no O–O or metal–metal bond. A wider search can still find lower ones. A sputtered or ALD film isn't made so, and its structure may differ.", "known_errors": "At 30 sites of ten such defects in three compositions, r²SCAN's search was repeated with up to twice the starts and other random shakes. Of their 55 forms, 51 kept their energy within 0.05 eV. The other four differed by 0.3 to 0.5 eV (20 to 35% of r²SCAN's mean gap), two each way, so a search can miss a lower form. In cells four times as large, relaxed again in r²SCAN at the lower cutoff and with no new search, 55 formation energies moved by 0.13 eV, and 39 levels by 0.12 (root mean squares; both about 9% of that gap). Those of charged added O, of two holes and of two trapped electrons moved by up to 0.5. At the same structures, 16 r²SCAN levels differed in VASP by 0.04 eV, and 47 formation energies by 0.08 (root mean squares; 3 and 6% of that gap).", "lab_check": "No energy or level of this defect in an amorphous film was compared with a measurement, so those and their trends with composition are unchecked.", "cell": {"atoms": "In12 Ga48 Zn12 O102", "side_Å": 12.8, "film's_density_g/cm³": 5.53}, "site": "cell 8, site 129, an O that was chosen beside its cell's widest void", "cell's_gap_eV": {"r²SCAN": 1.56, "HSE06": 2.76, "DD-PBE0": 3.91, "HISS": 3.7, "HSE06, relaxed": 2.81}, "charges": [{"charge": "0", "starting_structures": "27", "it_is": "an N₂ molecule", "bonds": ["N–N at 1.095 Å"], "its_anions": [{"atom": "N", "its_metals_(and_how_many_O_each_has)": "none", "Bader_charge_e": -0.09}, {"atom": "N", "its_metals_(and_how_many_O_each_has)": "none", "Bader_charge_e": -0.04}], "from_the_chosen_site_Å": 2.64, "film's_change": {"furthest_move": "O by 0.76 Å", "move_over_0.5_Å": "1 O", "bonds_broken": "1 In–O", "bonds_made": "1 Ga–O"}, "atoms_within_3.5_Å_xyz": "N 0.20 -0.38 -0.34; N -0.20 0.38 0.34; O 1.80 1.45 1.20; O -1.60 0.33 -2.06; O -1.75 -2.08 0.03; Ga -2.59 -0.62 -0.80; Ga 1.22 2.53 -0.20; Ga 1.77 -2.07 -0.86; O -0.28 -0.41 2.83; O 1.07 1.93 -1.93; O -2.84 0.70 0.47; O 1.21 -2.58 0.84; Zn -1.78 1.53 1.94; O 2.96 -0.69 -0.30; In -0.66 -2.32 1.92; In 0.37 0.32 -3.11; Ga 1.15 0.76 2.86; O -0.31 3.16 0.63; O 1.95 -1.04 -2.56", "its_own_atoms'_wavenumbers_cm⁻¹": [2368, 326, 280, 252, 242, 168], "formation_energy_eV": {"r²SCAN": 1.54, "HSE06": 1.99, "DD-PBE0": 1.96, "HISS": 1.93, "HSE06, relaxed": 2.0}, "to_add_for_a_free_energy_eV": {"against": "1 bar of N₂", "100 °C": 0.65}}], "note_on_the_runs": "A run of rough relaxations has up to four, with the time of all and the steps of the longest.", "run_times": ["rough r²SCAN relaxations of a search, in our DFT code, 8 runs (174 to 176 atoms): 78 to 1,521 s each on 4 vCPUs (AMD EPYC, Intel Xeon).", "relaxations with a learned potential, and not DFT (176 atoms): 6 s on one shared H100.", "r²SCAN relaxation and single point, in our DFT code, 3 runs (174 to 176 atoms): 142 to 267 s each on 8 vCPUs (AMD EPYC).", "single points in HSE06, DD-PBE0, HISS, with the search for lower states, in our DFT code, 2 runs (174 to 176 atoms): 39 to 66 s each on one H100.", "HSE06 relaxation and single point, in our DFT code, 2 runs (174 to 176 atoms): 22 to 25 s each on one H100.", "r²SCAN force constants by finite differences, in our DFT code, 2 runs (174 to 176 atoms): 200 to 996 s each on 8 vCPUs (AMD EPYC, Intel Xeon).", "the molecule N₂ in each method, with its modes, in our DFT code (2 atoms): 301 s on 8 vCPUs (Intel Xeon).", "rough r²SCAN relaxations of a search, in our DFT code (174 atoms): 40 s on 8 vCPUs (AMD EPYC).", "single points in r²SCAN, HSE06, DD-PBE0, HISS, with the search for lower states, in our DFT code (174 atoms): 137 s on one H100.", "single points in HSE06, with the search for lower states, in our DFT code (174 atoms): 43 s on one H100."]}